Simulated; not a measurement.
{"series": "W clusters on Cu(111)", "what_changes": "the number of atoms", "about": "These values are gathered from the members' own records, and the series may have further members that aren't given here. A pair of members is compared in the methods that have both. The methods disagree on it if two put it in opposite orders, each by more than any stated margin, and it's otherwise too close to tell if one is within that margin. Signs are counted likewise. A percentage is null where the mean size is within the margin. Agreement between methods doesn't show that they're right.", "quantities": [{"quantity": "binding of the last atom, against a lone adatom, in eV", "methods_and_checks": ["Slab DFT in our DFT code, on the lowest flat and heaped clusters that a search with learned potentials and DFT found. Each semilocal method relaxed those, and any hybrid's or VASP's values are single points. A positive binding is a gain. One that breaks or much stretches a bond of the slab counts as reacted, and is used only where no other was found, or where most clusters react. A cluster is heaped if an atom sits on top of others, or stands over 1.2 Å above one and clearly further from the slab, so an upright one counts. Any other is called flat, and can be tilted, puckered or even three-dimensional. Either may be a saddle. This method missed our own marks against measurements. In r²SCAN+rVV10, dimers' binding on metals had a median error of 47% (0.09 eV; always guessing the measured median gives 34%), too strong in 6 of 14, with the right sign in 10 of 11 changes over 0.1 eV. Lone atoms' binding, nearly all on metals, had a median error of 26% (0.53 eV; always guessing the measured median gives 15%), too strong in 21 of 26, with the right sign in 48 of 62 changes over 0.1 eV. Whether the flat cluster of six is the lower gave the observed wetting in 50 of 59 pairs, and wrongly said 'wets' in 9 and 'does not wet' in 0, while guessing that metals alone are wetted gets 50. No nitride, silica or passivated face was among these. The search can miss a form's lowest cluster, and the slab, its mesh or a sheet's cell can be too small. A search of twice the effort from another seed, on 25 random pairs whose surface mostly stays intact, ended over 0.1 eV lower for 8 of 129 structures and as much higher for 1 (by at most 1.2 eV, or 11% of that one's binding against free atoms). It found 6 forms that the first hadn't, and missed 3. With a denser mesh (and a metal one layer thicker) or a wider sheet, the binding per atom of 12 clusters of four against free atoms moved by at most 0.09 eV (2%). Heaped less flat moved by at most 0.11 eV (10% of its mean size), but for one case whose new search missed the lowest heap, by 2.0 eV."], "members": [{"member": "2 atoms", "r²SCAN+rVV10": 2.94, "RPBE": 3.18, "PBEsol": 3.84}, {"member": "3 atoms", "r²SCAN+rVV10": 3.77, "RPBE": 3.74, "PBEsol": 4.2}, {"member": "4 atoms", "note": "A reacted structure lies 0.8 eV lower in r²SCAN+rVV10. Its own record lists doubts.", "r²SCAN+rVV10": 3.07, "RPBE": 3.06, "PBEsol": 3.55}, {"member": "5 atoms", "note": "Its own record lists doubts.", "r²SCAN+rVV10": 2.99, "RPBE": 3.2, "PBEsol": 3.38}, {"member": "6 atoms", "note": "Its own record lists doubts.", "r²SCAN+rVV10": 3.64, "RPBE": 3.51, "PBEsol": 4.23}], "agreement": {"margin": 0.05, "all methods": {"on_each_member's_sign": {"agree": 5, "disagree": 0}, "on_each_pair's_order": {"agree": 6, "disagree": 2, "too_close_to_tell": 2}}, "RPBE against r²SCAN+rVV10": {"on_each_member's_sign": {"agree": 5, "disagree": 0}, "on_each_pair's_order": {"agree": 7, "disagree": 2, "too_close_to_tell": 1}, "mean_difference": 0.056, "mean_absolute_difference_as_percent_of_the_mean_size": 3.8, "mean_absolute_difference_in_changes_between_members_as_percent_of_their_mean_size": 42.4}, "PBEsol against r²SCAN+rVV10": {"on_each_member's_sign": {"agree": 5, "disagree": 0}, "on_each_pair's_order": {"agree": 7, "disagree": 1, "too_close_to_tell": 2}, "mean_difference": 0.558, "mean_absolute_difference_as_percent_of_the_mean_size": 17.0, "mean_absolute_difference_in_changes_between_members_as_percent_of_their_mean_size": 51.1}}}, {"quantity": "energy per atom over the bulk metal, in eV", "methods_and_checks": ["Slab DFT in our DFT code, on the lowest flat and heaped clusters that a search with learned potentials and DFT found. Each semilocal method relaxed those, and any hybrid's or VASP's values are single points. A positive binding is a gain. One that breaks or much stretches a bond of the slab counts as reacted, and is used only where no other was found, or where most clusters react. A cluster is heaped if an atom sits on top of others, or stands over 1.2 Å above one and clearly further from the slab, so an upright one counts. Any other is called flat, and can be tilted, puckered or even three-dimensional. Either may be a saddle. This method missed our own marks against measurements. In r²SCAN+rVV10, dimers' binding on metals had a median error of 47% (0.09 eV; always guessing the measured median gives 34%), too strong in 6 of 14, with the right sign in 10 of 11 changes over 0.1 eV. Lone atoms' binding, nearly all on metals, had a median error of 26% (0.53 eV; always guessing the measured median gives 15%), too strong in 21 of 26, with the right sign in 48 of 62 changes over 0.1 eV. Whether the flat cluster of six is the lower gave the observed wetting in 50 of 59 pairs, and wrongly said 'wets' in 9 and 'does not wet' in 0, while guessing that metals alone are wetted gets 50. No nitride, silica or passivated face was among these. The search can miss a form's lowest cluster, and the slab, its mesh or a sheet's cell can be too small. A search of twice the effort from another seed, on 25 random pairs whose surface mostly stays intact, ended over 0.1 eV lower for 8 of 129 structures and as much higher for 1 (by at most 1.2 eV, or 11% of that one's binding against free atoms). It found 6 forms that the first hadn't, and missed 3. With a denser mesh (and a metal one layer thicker) or a wider sheet, the binding per atom of 12 clusters of four against free atoms moved by at most 0.09 eV (2%). Heaped less flat moved by at most 0.11 eV (10% of its mean size), but for one case whose new search missed the lowest heap, by 2.0 eV."], "members": [{"member": "2 atoms", "r²SCAN+rVV10": 3.74, "RPBE": 3.44, "PBEsol": 3.65}, {"member": "3 atoms", "r²SCAN+rVV10": 2.97, "RPBE": 2.73, "PBEsol": 2.89}, {"member": "4 atoms", "note": "A reacted structure lies 0.8 eV lower in r²SCAN+rVV10. Its own record lists doubts.", "r²SCAN+rVV10": 2.76, "RPBE": 2.54, "PBEsol": 2.67}, {"member": "5 atoms", "note": "Its own record lists doubts.", "r²SCAN+rVV10": 2.65, "RPBE": 2.4, "PBEsol": 2.58}, {"member": "6 atoms", "note": "Its own record lists doubts.", "r²SCAN+rVV10": 2.47, "RPBE": 2.25, "PBEsol": 2.37}], "agreement": {"margin": 0.04, "all methods": {"on_each_member's_sign": {"agree": 5, "disagree": 0}, "on_each_pair's_order": {"agree": 10, "disagree": 0}}, "RPBE against r²SCAN+rVV10": {"on_each_member's_sign": {"agree": 5, "disagree": 0}, "on_each_pair's_order": {"agree": 10, "disagree": 0}, "mean_difference": -0.246, "mean_absolute_difference_as_percent_of_the_mean_size": 8.4, "mean_absolute_difference_in_changes_between_members_as_percent_of_their_mean_size": 6.6}, "PBEsol against r²SCAN+rVV10": {"on_each_member's_sign": {"agree": 5, "disagree": 0}, "on_each_pair's_order": {"agree": 10, "disagree": 0}, "mean_difference": -0.086, "mean_absolute_difference_as_percent_of_the_mean_size": 2.9, "mean_absolute_difference_in_changes_between_members_as_percent_of_their_mean_size": 2.4}}}, {"quantity": "heaped less flat, for the whole cluster (positive if flat is lower), in eV", "methods_and_checks": ["Slab DFT in our DFT code, on the lowest flat and heaped clusters that a search with learned potentials and DFT found. Each semilocal method relaxed those, and any hybrid's or VASP's values are single points. A positive binding is a gain. One that breaks or much stretches a bond of the slab counts as reacted, and is used only where no other was found, or where most clusters react. A cluster is heaped if an atom sits on top of others, or stands over 1.2 Å above one and clearly further from the slab, so an upright one counts. Any other is called flat, and can be tilted, puckered or even three-dimensional. Either may be a saddle. This method missed our own marks against measurements. In r²SCAN+rVV10, dimers' binding on metals had a median error of 47% (0.09 eV; always guessing the measured median gives 34%), too strong in 6 of 14, with the right sign in 10 of 11 changes over 0.1 eV. Lone atoms' binding, nearly all on metals, had a median error of 26% (0.53 eV; always guessing the measured median gives 15%), too strong in 21 of 26, with the right sign in 48 of 62 changes over 0.1 eV. Whether the flat cluster of six is the lower gave the observed wetting in 50 of 59 pairs, and wrongly said 'wets' in 9 and 'does not wet' in 0, while guessing that metals alone are wetted gets 50. No nitride, silica or passivated face was among these. The search can miss a form's lowest cluster, and the slab, its mesh or a sheet's cell can be too small. A search of twice the effort from another seed, on 25 random pairs whose surface mostly stays intact, ended over 0.1 eV lower for 8 of 129 structures and as much higher for 1 (by at most 1.2 eV, or 11% of that one's binding against free atoms). It found 6 forms that the first hadn't, and missed 3. With a denser mesh (and a metal one layer thicker) or a wider sheet, the binding per atom of 12 clusters of four against free atoms moved by at most 0.09 eV (2%). Heaped less flat moved by at most 0.11 eV (10% of its mean size), but for one case whose new search missed the lowest heap, by 2.0 eV."], "members": [{"member": "4 atoms", "note": "A reacted structure lies 0.8 eV lower in r²SCAN+rVV10. Its own record lists doubts.", "r²SCAN+rVV10": 0.85, "RPBE": 0.49, "PBEsol": 0.88}, {"member": "5 atoms", "note": "Its own record lists doubts.", "r²SCAN+rVV10": -0.59, "RPBE": -0.85, "PBEsol": -0.48}, {"member": "6 atoms", "note": "Its own record lists doubts.", "r²SCAN+rVV10": -0.52, "RPBE": -0.63, "PBEsol": -0.52}], "agreement": {"margin": 0.05, "all methods": {"on_each_member's_sign": {"agree": 3, "disagree": 0}, "on_each_pair's_order": {"agree": 2, "disagree": 0, "too_close_to_tell": 1}}, "RPBE against r²SCAN+rVV10": {"on_each_member's_sign": {"agree": 3, "disagree": 0}, "on_each_pair's_order": {"agree": 3, "disagree": 0}, "mean_difference": -0.243, "mean_absolute_difference_as_percent_of_the_mean_size": 37.2, "mean_absolute_difference_in_changes_between_members_as_percent_of_their_mean_size": 17.4}, "PBEsol against r²SCAN+rVV10": {"on_each_member's_sign": {"agree": 3, "disagree": 0}, "on_each_pair's_order": {"agree": 2, "disagree": 0, "too_close_to_tell": 1}, "mean_difference": 0.0467, "mean_absolute_difference_as_percent_of_the_mean_size": 7.1, "mean_absolute_difference_in_changes_between_members_as_percent_of_their_mean_size": 7.6}}}]}